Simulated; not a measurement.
{"formula": "Ca3CuGa3Si2", "space_group": "P-62m", "property": "Bader charges", "method": {"name": "r²SCAN, with Bader's analysis of the density", "program": "our DFT code", "known_error": "In our tests on over 100 crystals, our DFT code's and VASP's mean charges of an element differed by 0.01 e in the median, and by about 0.3 e at most, in perchlorates, where our DFT code's match a calculation with all the electrons."}, "notes": ["A Bader charge is not an oxidation state: in a salt it's usually smaller, and in an alloy it also counts how the atoms share the space.", "Our own script averages the atoms' charges, and gives any maximum of the density on a bond between two like atoms of a non-metal or metalloid to those atoms.", "Electrons between the atoms, as in an electride, count as an atom's unless the density has a maximum there."], "values": {"mean_charges_e": {"Ca": 1.33, "Cu": -0.64, "Ga": -0.25, "Si": -1.3}, "mean_basin_volumes_Å3": {"Ca": 13.4, "Cu": 19.1, "Ga": 20.9, "Si": 27.6}}, "structure": {"cell": {"a": 6.891, "c": 4.309}, "sites": [["Ca", "3f", 0.4171, 0, 0], ["Cu", "1a", 0, 0, 0], ["Ga", "3g", 0.7601, 0, 0.5], ["Si", "2d", "1/3", "2/3", 0.5]], "relaxed_in": "r²SCAN", "starting_structure": "a guess, made by putting other elements into a known structure and scaling its cell"}, "ground_state": {"method": "r²SCAN", "program": "our DFT code", "energy_above_hull_meV_per_atom": 109, "magnetic_order": "none"}, "run_times": {"this_property": ["Our DFT code, r²SCAN single point with Bader charges (9 atoms, 588 k-points): 26 s on 4 vCPUs (AMD EPYC)."]}}